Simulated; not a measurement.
{"formula": "AgIn(SeO3)2", "space_group": "Pnma", "property": "orbital make-up of the electronic states", "method": {"name": "r²SCAN, with Löwdin's projections of the states", "program": "our DFT code", "known_error": "In our tests on 61 crystals, our DFT code and VASP agreed within 0.05 eV on a centre and 1 point on a share nine times in ten, but another choice of orbitals often changes a share by 10 to 60% of itself, and typically moves a centre by 0.1 eV, or by 0.3 for an early metal's d and 0.7 for a metal's p."}, "notes": ["Our DFT code projects the states on free atoms' orbitals, made orthogonal by Löwdin's method, and our own script averages over energy, so counts and shares are approximate.", "A shell's centre is the mean energy of the middle 80% of its filled states, over all its element's atoms, and its marks are the means around their 10% and 90% points. Its count includes its share of the bonds, so a formally empty shell has one too.", "What a shell has below the lowest energy that is counted, as in the 2s bands of N, O and F, is left out, so its count can be short.", "Energies are from the valence-band top, and states are counted down to −12 eV, or −17 for In 5s. A shell may have gaps between its marks, so its centre is a mean and needn't be a level. Weight in a distant band can pull a mark far out, and the centre too.", "The shares of the highest filled and the lowest empty state are means over any states that are degenerate with them. Those within 0.3 eV can differ, since a flatter band nearby can outweigh that state.", "The rest of the states lies in shells that aren't named, such as most elements' outer s, or in no orbital, as between the atoms. Most metals' empty p shells aren't projected on, so their neighbours' counts and shares take in part of that weight.", "These states are calculated without spin–orbit coupling, which would split In 5p and Se 4p.", "The remaining notes are on the crystal's structure and ground state.", "r²SCAN puts Cu's and Ag's filled d levels too high, so such a compound's gap is typically 0.8 to 1.5 eV too narrow, and can close."], "structure": {"cell": {"a": 12.903, "b": 5.511, "c": 8.204}, "sites": [["Ag", "4c", 0.1185, 0.25, 0.0138], ["In", "4c", 0.4014, 0.25, 0.1934], ["Se", "4c", 0.2106, 0.25, 0.4878], ["Se", "4c", 0.4318, 0.25, 0.7826], ["O", "4c", 0.3379, 0.25, 0.4346], ["O", "4c", 0.4866, 0.25, 0.9707], ["O", "8d", 0.0036, 0.5146, 0.1927], ["O", "8d", 0.2159, 0.0069, 0.6168]], "relaxed_in": "r²SCAN", "starting_structure": "a guess, made by putting other elements into another crystal's structure, and relaxing or resizing it with learned potentials"}, "values": {"filled_shells": {"Ag 4d": {"electrons_per_atom": 10.0, "centre_eV": -0.83, "lower_mark_eV": -2.3, "upper_mark_eV": -0.2}, "In 5s": {"electrons_per_atom": 0.5, "centre_eV": -6.07, "lower_mark_eV": -9.6, "upper_mark_eV": -3.1}, "In 5p": {"electrons_per_atom": 0.8, "centre_eV": -4.51, "lower_mark_eV": -8.1, "upper_mark_eV": -1.7}, "Se 4p": {"electrons_per_atom": 2.1, "centre_eV": -5.05, "lower_mark_eV": -6.9, "upper_mark_eV": -1.4}, "O 2p": {"electrons_per_atom": 4.9, "centre_eV": -2.96, "lower_mark_eV": -6.3, "upper_mark_eV": -0.7}}, "shares_within_0.3_eV_of_the_valence_band_top_percent": {"Ag 4d": 60, "O 2p": 37, "Se 4p": 1, "the rest": 2}, "shares_within_0.3_eV_of_the_conduction_band_bottom_percent": {"In 5s": 27, "Se 4p": 25, "O 2p": 10, "In 5p": 1, "the rest": 37}, "shares_of_the_highest_filled_state_percent": {"Ag 4d": 59, "O 2p": 40, "the rest": 1}, "shares_of_the_lowest_empty_state_percent": {"In 5s": 30, "Se 4p": 26, "O 2p": 6, "In 5p": 1, "the rest": 37}}, "ground_state": {"method": "r²SCAN", "program": "our DFT code", "energy_above_hull_meV_per_atom": 0, "magnetic_order": "none"}, "run_times": {"this_property": ["Our DFT code, r²SCAN single point with density of states (40 atoms, 45 k-points, 350-point k-mesh for the density of states): 77 s on 16 vCPUs (AMD EPYC)."]}}